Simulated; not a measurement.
{"series": "Thermal ALD from Ir(C2H4)2Cp and N2H4", "what_changes": "the film or its face", "about": "These values are gathered from the members' own records, and the series may have further members that aren't given here. A pair of members is compared in the methods that have both. The methods disagree on it if two put it in opposite orders, each by more than any stated margin, and it's otherwise too close to tell if one is within that margin. Signs are counted likewise. A percentage is null where the mean size is within the margin. Agreement between methods doesn't show that they're right.", "quantities": [{"quantity": "the lowest temperature at which the film grows, limited or not, in K", "methods_and_checks": ["Our own mean-field simulations of thermal ALD on one face of the film, every 25 °C from 50 to 650 °C, with rate constants from plane-wave DFT: rev-vdW-DF2's structures and vibrations, and each functional's single points. Doses are 10 Pa of the precursor for 2 s and 100 Pa of each co-reactant for 10 s. optB88-vdW is close kin to rev-vdW-DF2, and RPBE has no dispersion, which can give a molecule a false barrier to landing. The model has only the film's own surface and buries free carbon only where a quantity says so, so it can miss the decomposition that ends a real window. It assumes that by-products never return, so that an uphill cycle can run, that a dose of Si or B limits itself, and that just one layer of a compound film can react in a cycle, and mixes freely. It also assumes that H and a co-reactant's own species don't crowd the precursor's, though in DFT's layers they do. Many windows rest on that, so a note gives rev-vdW-DF2's value with shared crowding where it differs. Each cycle has its own list of steps, whose choice can change a carbon-bearing precursor's growth hundreds of times, and decide whether there is any. A full layer can jam, since a step's products need their whole size in it, which can give a false lack of growth. Growth can be very sensitive to those sizes: making one residue 7% smaller cut one cycle's a hundredfold, and giving fragments that differ only in H their own sizes, in place of one, moved some onsets by over 200 K, in several functionals alike. Growth counts as the film's where it's near its composition, the precursor doesn't go on depositing with its residues, and no one foreign solid stays favoured, with over one atom a nm² of its foreign elements on the face, through all the doses (in unlimited growth, the precursor's) of the last cycle, or of most of the last ones where they swing. One usually is after some dose, so a real film may be impure. Growth doesn't count as self-limited where a longer dose of the precursor, or of a co-reactant with Al or Zn, was found to raise the deposit steeply, to several layers. All four functionals put every checked deposition from a halide, a carbonyl or RuO4 too far uphill, by about half of its enthalpy's mean size, so a lack of growth, or etching, may be false even where they agree. This model missed our pass mark against published processes (70% of each outcome right, and temperatures within 50 K, better than guessing their median and 75% in order). So did an earlier version, whose cases guided its changes. It ran at its own doses, on flat faces, and is fitted to no case, but wasn't built blind to any. Growth counted, self-limited or not, at any temperature that the paper tried, unless one foreign solid stayed favoured. The figures are rev-vdW-DF2's. Its new cases are too few for a pass. Of 6 processes that grew the metal, it grew it in 3, but all of those are just old cases with one more dose. In 6 that grew an oxide or a nitride, it grew no metal, but nothing else either. For 7 precursors, its temperatures of decomposition were a mean 219 K from the published ones (42% of the absolute temperature; +162 K with its sign), or 120 K (23%; +40 K) if their carbon can become graphite, against 85 K for guessing their median. Many of the published ones are only upper bounds, and one is disputed. On the old cases, which are no test of the changes, it grew the metal in 19 of the 24 that did (RPBE in 4, and rev-vdW-DF2 in 2 if every adsorbate crowds every other), and wrongly in 3 of the 11 that didn't. It was off by 78 K (16%; +58 K) in 18 lowest reported temperatures of growth, against 47 K for guessing, and by 267 K (50%; +255 K) in 8 of decomposition, or 126 K (24%; +37 K) with graphite, against 86 K. Temperatures outside 50 to 650 °C count as those ends, and without graphite 9 of the 15 precursors didn't decompose below 650 °C. Most of the processes that grew the metal burn the ligands of Ru, Rh or Ir, and none confirms the model's growth from a chloride, or of a silicide or an aluminide. The model also missed our pass mark on published processes for Co, Cu, Ni, Pt, W and four nitrides, with no silicide or aluminide among them. They were listed beforehand, but the model was then changed after runs on closely related cycles, and a few weren't calculated. In rev-vdW-DF2 it grew the metal in 13 of 15 that did (7 if every adsorbate crowds every other, and 4 in RPBE), though two of those were only a Cu precursor's own decomposition. The count stayed at 13 until more of nitrogen's steps were added, which made it 14, but that came after these results had been seen, so the gain is no test. It grew the metal in just 2 of 12 more that had been set aside as poorer tests. It grew a conducting nitride in 2 of 10 that did, and only from 450 °C. Of 28 that gave an oxide, another nitride or nothing, it wrongly grew the conductor in 11 (4 with that crowding), and nothing in 14. With O₂ or O₃ as the only co-reactant, all 12 processes of Co, Cu, Ni and W really gave oxides, but it gave the metal in 7. It was off by a mean 122 K (23% of the absolute temperature; +89 K with its sign) in 11 lowest reported temperatures of growth, most of all on the nitrides, against 79 K for guessing their median. In 11 temperatures of decomposition, many only bounds and none on Cu or Ni, it was off by 264 K (51%; +264 K), or 135 K (26%; +84 K) with graphite, against 66 K. Those figures count as 650 °C the 2 that didn't grow below that, and the 7 that didn't decompose (1 with graphite)."], "members": [{"member": "Ir(100)", "note": "None up to 923 K in RPBE. With shared crowding, 698 K. The cycles already deposit from 573 K in optB88-vdW (solid C), and only the favouring of that solid keeps this from counting. How much of it would form wasn't calculated. At 375 °C rev-vdW-DF2 favours solid C after Ir(C2H4)2Cp, by 1.03 eV an atom. The model keeps such atoms on top, for another dose to remove, so a real film may be less pure, or that solid. The precursor's carbon has no sink in the model's main runs, so any that stays shuts the face, and limits the growth by assumption. A lack of deposition by the precursor alone, or a window's upper end, is therefore no sign that it's stable. In the other limit, if its carbon can also become graphite with no barrier, which may be too easy, the precursor alone first goes on depositing at 250 °C in rev-vdW-DF2. Only bare C atoms and chains become graphite, so any other fragments can jam the face, and delay that by over 100 K. At 300 to 325 °C in optB88-vdW the cycles don't settle, but swing, and their mean is given. Such swings need the model's uniform layer, and may not be real.", "rev-vdW-DF2": 598.0, "r²SCAN+rVV10": 623.0, "optB88-vdW": 598.0}, {"member": "Ir(111)", "note": "None up to 923 K in RPBE. With shared crowding, 798 K. The cycles already deposit from 648 K in r²SCAN+rVV10 (solid C) and 623 K in optB88-vdW (solid C), and only the favouring of that solid keeps this from counting. How much of it would form wasn't calculated. At 375 °C rev-vdW-DF2 favours solid C after Ir(C2H4)2Cp, by 0.78 eV an atom. The model keeps such atoms on top, for another dose to remove, so a real film may be less pure, or that solid. The precursor's carbon has no sink in the model's main runs, so any that stays shuts the face, and limits the growth by assumption. A lack of deposition by the precursor alone, or a window's upper end, is therefore no sign that it's stable. In the other limit, if its carbon can also become graphite with no barrier, which may be too easy, the precursor alone first goes on depositing at 400 °C in rev-vdW-DF2. Only bare C atoms and chains become graphite, so any other fragments can jam the face, and delay that by over 100 K. Near or below the simulated amounts of NH*, DFT's layers rebuild the face or react, so their saturation is unsure, and a real face may go on reacting.", "rev-vdW-DF2": 623.0, "r²SCAN+rVV10": 673.0, "optB88-vdW": 648.0}, {"member": "Ir(211)", "note": "With shared crowding, 748 K. The cycles already deposit from 348 K in rev-vdW-DF2 (solid C), 348 K in r²SCAN+rVV10 (solid C), 323 K in optB88-vdW (solid C) and 348 K in RPBE (solid C), and only the favouring of that solid keeps this from counting. How much of it would form wasn't calculated. At 375 °C rev-vdW-DF2 favours solid C after Ir(C2H4)2Cp, by 1.12 eV an atom. The model keeps such atoms on top, for another dose to remove, so a real film may be less pure, or that solid. In the model all sites are alike, and each fragment and top has the best place that was found, so on this face every site can act as the step's edge, and the terraces have no paths of their own. As the precursor lands, a ligand already lets go of much of its hold on the metal, so its binding includes that, and its first barriers aren't those of the whole molecule. Whether a search finds such a form is partly chance, and can make similar precursors' binding differ by over 2 eV. The precursor's carbon has no sink in the model's main runs, so any that stays shuts the face, and limits the growth by assumption. A lack of deposition by the precursor alone, or a window's upper end, is therefore no sign that it's stable. In the other limit, if its carbon can also become graphite with no barrier, which may be too easy, the precursor alone first goes on depositing at 400 °C in rev-vdW-DF2. Only bare C atoms and chains become graphite, so any other fragments can jam the face, and delay that by over 100 K. ", "rev-vdW-DF2": 623.0, "r²SCAN+rVV10": 673.0, "optB88-vdW": 598.0, "RPBE": 498.0}], "agreement": {"margin": 25.0, "all methods but RPBE": {"on_each_member's_sign": {"agree": 3, "disagree": 0}, "on_each_pair's_order": {"agree": 0, "disagree": 0, "too_close_to_tell": 3}}, "all methods": {"on_each_member's_sign": {"agree": 3, "disagree": 0}, "on_each_pair's_order": {"agree": 0, "disagree": 0, "too_close_to_tell": 3}}, "r²SCAN+rVV10 against rev-vdW-DF2": {"on_each_member's_sign": {"agree": 3, "disagree": 0}, "on_each_pair's_order": {"agree": 0, "disagree": 0, "too_close_to_tell": 3}, "mean_difference": 41.7, "mean_absolute_difference_as_percent_of_the_mean_size": 6.8, "mean_absolute_difference_in_changes_between_members_as_percent_of_their_mean_size": null}, "optB88-vdW against rev-vdW-DF2": {"on_each_member's_sign": {"agree": 3, "disagree": 0}, "on_each_pair's_order": {"agree": 0, "disagree": 0, "too_close_to_tell": 3}, "mean_difference": 0.0, "mean_absolute_difference_as_percent_of_the_mean_size": 2.7, "mean_absolute_difference_in_changes_between_members_as_percent_of_their_mean_size": null}}}, {"quantity": "the lowest temperature at which one dose of the precursor by itself leaves a C atom a nm² in broken ligands, in K", "methods_and_checks": ["Our own mean-field simulations of thermal ALD on one face of the film, every 25 °C from 50 to 650 °C, with rate constants from plane-wave DFT: rev-vdW-DF2's structures and vibrations, and each functional's single points. Doses are 10 Pa of the precursor for 2 s and 100 Pa of each co-reactant for 10 s. optB88-vdW is close kin to rev-vdW-DF2, and RPBE has no dispersion, which can give a molecule a false barrier to landing. The model has only the film's own surface and buries free carbon only where a quantity says so, so it can miss the decomposition that ends a real window. It assumes that by-products never return, so that an uphill cycle can run, that a dose of Si or B limits itself, and that just one layer of a compound film can react in a cycle, and mixes freely. It also assumes that H and a co-reactant's own species don't crowd the precursor's, though in DFT's layers they do. Many windows rest on that, so a note gives rev-vdW-DF2's value with shared crowding where it differs. Each cycle has its own list of steps, whose choice can change a carbon-bearing precursor's growth hundreds of times, and decide whether there is any. A full layer can jam, since a step's products need their whole size in it, which can give a false lack of growth. Growth can be very sensitive to those sizes: making one residue 7% smaller cut one cycle's a hundredfold, and giving fragments that differ only in H their own sizes, in place of one, moved some onsets by over 200 K, in several functionals alike. Growth counts as the film's where it's near its composition, the precursor doesn't go on depositing with its residues, and no one foreign solid stays favoured, with over one atom a nm² of its foreign elements on the face, through all the doses (in unlimited growth, the precursor's) of the last cycle, or of most of the last ones where they swing. One usually is after some dose, so a real film may be impure. Growth doesn't count as self-limited where a longer dose of the precursor, or of a co-reactant with Al or Zn, was found to raise the deposit steeply, to several layers. All four functionals put every checked deposition from a halide, a carbonyl or RuO4 too far uphill, by about half of its enthalpy's mean size, so a lack of growth, or etching, may be false even where they agree. This model missed our pass mark against published processes (70% of each outcome right, and temperatures within 50 K, better than guessing their median and 75% in order). So did an earlier version, whose cases guided its changes. It ran at its own doses, on flat faces, and is fitted to no case, but wasn't built blind to any. Growth counted, self-limited or not, at any temperature that the paper tried, unless one foreign solid stayed favoured. The figures are rev-vdW-DF2's. Its new cases are too few for a pass. Of 6 processes that grew the metal, it grew it in 3, but all of those are just old cases with one more dose. In 6 that grew an oxide or a nitride, it grew no metal, but nothing else either. For 7 precursors, its temperatures of decomposition were a mean 219 K from the published ones (42% of the absolute temperature; +162 K with its sign), or 120 K (23%; +40 K) if their carbon can become graphite, against 85 K for guessing their median. Many of the published ones are only upper bounds, and one is disputed. On the old cases, which are no test of the changes, it grew the metal in 19 of the 24 that did (RPBE in 4, and rev-vdW-DF2 in 2 if every adsorbate crowds every other), and wrongly in 3 of the 11 that didn't. It was off by 78 K (16%; +58 K) in 18 lowest reported temperatures of growth, against 47 K for guessing, and by 267 K (50%; +255 K) in 8 of decomposition, or 126 K (24%; +37 K) with graphite, against 86 K. Temperatures outside 50 to 650 °C count as those ends, and without graphite 9 of the 15 precursors didn't decompose below 650 °C. Most of the processes that grew the metal burn the ligands of Ru, Rh or Ir, and none confirms the model's growth from a chloride, or of a silicide or an aluminide. The model also missed our pass mark on published processes for Co, Cu, Ni, Pt, W and four nitrides, with no silicide or aluminide among them. They were listed beforehand, but the model was then changed after runs on closely related cycles, and a few weren't calculated. In rev-vdW-DF2 it grew the metal in 13 of 15 that did (7 if every adsorbate crowds every other, and 4 in RPBE), though two of those were only a Cu precursor's own decomposition. The count stayed at 13 until more of nitrogen's steps were added, which made it 14, but that came after these results had been seen, so the gain is no test. It grew the metal in just 2 of 12 more that had been set aside as poorer tests. It grew a conducting nitride in 2 of 10 that did, and only from 450 °C. Of 28 that gave an oxide, another nitride or nothing, it wrongly grew the conductor in 11 (4 with that crowding), and nothing in 14. With O₂ or O₃ as the only co-reactant, all 12 processes of Co, Cu, Ni and W really gave oxides, but it gave the metal in 7. It was off by a mean 122 K (23% of the absolute temperature; +89 K with its sign) in 11 lowest reported temperatures of growth, most of all on the nitrides, against 79 K for guessing their median. In 11 temperatures of decomposition, many only bounds and none on Cu or Ni, it was off by 264 K (51%; +264 K), or 135 K (26%; +84 K) with graphite, against 66 K. Those figures count as 650 °C the 2 that didn't grow below that, and the 7 that didn't decompose (1 with graphite)."], "members": [{"member": "Ir(100)", "note": "None up to 923 K in RPBE. Perhaps lower in rev-vdW-DF2, r²SCAN+rVV10 and optB88-vdW. The precursor's carbon has no sink in the model's main runs, so any that stays shuts the face, and limits the growth by assumption. A lack of deposition by the precursor alone, or a window's upper end, is therefore no sign that it's stable. In the other limit, if its carbon can also become graphite with no barrier, which may be too easy, the precursor alone first goes on depositing at 250 °C in rev-vdW-DF2. Only bare C atoms and chains become graphite, so any other fragments can jam the face, and delay that by over 100 K.", "rev-vdW-DF2": 323.0, "r²SCAN+rVV10": 323.0, "optB88-vdW": 323.0}, {"member": "Ir(111)", "note": "None up to 923 K in RPBE. Perhaps lower in rev-vdW-DF2, r²SCAN+rVV10 and optB88-vdW. The precursor's carbon has no sink in the model's main runs, so any that stays shuts the face, and limits the growth by assumption. A lack of deposition by the precursor alone, or a window's upper end, is therefore no sign that it's stable. In the other limit, if its carbon can also become graphite with no barrier, which may be too easy, the precursor alone first goes on depositing at 400 °C in rev-vdW-DF2. Only bare C atoms and chains become graphite, so any other fragments can jam the face, and delay that by over 100 K.", "rev-vdW-DF2": 323.0, "r²SCAN+rVV10": 323.0, "optB88-vdW": 323.0}, {"member": "Ir(211)", "note": "Perhaps lower in rev-vdW-DF2, r²SCAN+rVV10, optB88-vdW and RPBE. In the model all sites are alike, and each fragment and top has the best place that was found, so on this face every site can act as the step's edge, and the terraces have no paths of their own. As the precursor lands, a ligand already lets go of much of its hold on the metal, so its binding includes that, and its first barriers aren't those of the whole molecule. Whether a search finds such a form is partly chance, and can make similar precursors' binding differ by over 2 eV. The precursor's carbon has no sink in the model's main runs, so any that stays shuts the face, and limits the growth by assumption. A lack of deposition by the precursor alone, or a window's upper end, is therefore no sign that it's stable. In the other limit, if its carbon can also become graphite with no barrier, which may be too easy, the precursor alone first goes on depositing at 400 °C in rev-vdW-DF2. Only bare C atoms and chains become graphite, so any other fragments can jam the face, and delay that by over 100 K.", "rev-vdW-DF2": 323.0, "r²SCAN+rVV10": 323.0, "optB88-vdW": 323.0, "RPBE": 323.0}], "agreement": {"margin": 25.0, "all methods but RPBE": {"on_each_member's_sign": {"agree": 3, "disagree": 0}, "on_each_pair's_order": {"agree": 0, "disagree": 0, "too_close_to_tell": 3}}, "all methods": {"on_each_member's_sign": {"agree": 3, "disagree": 0}, "on_each_pair's_order": {"agree": 0, "disagree": 0, "too_close_to_tell": 3}}, "r²SCAN+rVV10 against rev-vdW-DF2": {"on_each_member's_sign": {"agree": 3, "disagree": 0}, "on_each_pair's_order": {"agree": 0, "disagree": 0, "too_close_to_tell": 3}, "mean_difference": 0.0, "mean_absolute_difference_as_percent_of_the_mean_size": 0.0, "mean_absolute_difference_in_changes_between_members_as_percent_of_their_mean_size": null}, "optB88-vdW against rev-vdW-DF2": {"on_each_member's_sign": {"agree": 3, "disagree": 0}, "on_each_pair's_order": {"agree": 0, "disagree": 0, "too_close_to_tell": 3}, "mean_difference": 0.0, "mean_absolute_difference_as_percent_of_the_mean_size": 0.0, "mean_absolute_difference_in_changes_between_members_as_percent_of_their_mean_size": null}}}, {"quantity": "the lowest temperature at which the precursor by itself goes on depositing if its carbon can also become graphite with no barrier, in K", "methods_and_checks": ["Our own mean-field simulations of thermal ALD on one face of the film, every 25 °C from 50 to 650 °C, with rate constants from plane-wave DFT: rev-vdW-DF2's structures and vibrations, and each functional's single points. Doses are 10 Pa of the precursor for 2 s and 100 Pa of each co-reactant for 10 s. optB88-vdW is close kin to rev-vdW-DF2, and RPBE has no dispersion, which can give a molecule a false barrier to landing. The model has only the film's own surface and buries free carbon only where a quantity says so, so it can miss the decomposition that ends a real window. It assumes that by-products never return, so that an uphill cycle can run, that a dose of Si or B limits itself, and that just one layer of a compound film can react in a cycle, and mixes freely. It also assumes that H and a co-reactant's own species don't crowd the precursor's, though in DFT's layers they do. Many windows rest on that, so a note gives rev-vdW-DF2's value with shared crowding where it differs. Each cycle has its own list of steps, whose choice can change a carbon-bearing precursor's growth hundreds of times, and decide whether there is any. A full layer can jam, since a step's products need their whole size in it, which can give a false lack of growth. Growth can be very sensitive to those sizes: making one residue 7% smaller cut one cycle's a hundredfold, and giving fragments that differ only in H their own sizes, in place of one, moved some onsets by over 200 K, in several functionals alike. Growth counts as the film's where it's near its composition, the precursor doesn't go on depositing with its residues, and no one foreign solid stays favoured, with over one atom a nm² of its foreign elements on the face, through all the doses (in unlimited growth, the precursor's) of the last cycle, or of most of the last ones where they swing. One usually is after some dose, so a real film may be impure. Growth doesn't count as self-limited where a longer dose of the precursor, or of a co-reactant with Al or Zn, was found to raise the deposit steeply, to several layers. All four functionals put every checked deposition from a halide, a carbonyl or RuO4 too far uphill, by about half of its enthalpy's mean size, so a lack of growth, or etching, may be false even where they agree. This model missed our pass mark against published processes (70% of each outcome right, and temperatures within 50 K, better than guessing their median and 75% in order). So did an earlier version, whose cases guided its changes. It ran at its own doses, on flat faces, and is fitted to no case, but wasn't built blind to any. Growth counted, self-limited or not, at any temperature that the paper tried, unless one foreign solid stayed favoured. The figures are rev-vdW-DF2's. Its new cases are too few for a pass. Of 6 processes that grew the metal, it grew it in 3, but all of those are just old cases with one more dose. In 6 that grew an oxide or a nitride, it grew no metal, but nothing else either. For 7 precursors, its temperatures of decomposition were a mean 219 K from the published ones (42% of the absolute temperature; +162 K with its sign), or 120 K (23%; +40 K) if their carbon can become graphite, against 85 K for guessing their median. Many of the published ones are only upper bounds, and one is disputed. On the old cases, which are no test of the changes, it grew the metal in 19 of the 24 that did (RPBE in 4, and rev-vdW-DF2 in 2 if every adsorbate crowds every other), and wrongly in 3 of the 11 that didn't. It was off by 78 K (16%; +58 K) in 18 lowest reported temperatures of growth, against 47 K for guessing, and by 267 K (50%; +255 K) in 8 of decomposition, or 126 K (24%; +37 K) with graphite, against 86 K. Temperatures outside 50 to 650 °C count as those ends, and without graphite 9 of the 15 precursors didn't decompose below 650 °C. Most of the processes that grew the metal burn the ligands of Ru, Rh or Ir, and none confirms the model's growth from a chloride, or of a silicide or an aluminide. The model also missed our pass mark on published processes for Co, Cu, Ni, Pt, W and four nitrides, with no silicide or aluminide among them. They were listed beforehand, but the model was then changed after runs on closely related cycles, and a few weren't calculated. In rev-vdW-DF2 it grew the metal in 13 of 15 that did (7 if every adsorbate crowds every other, and 4 in RPBE), though two of those were only a Cu precursor's own decomposition. The count stayed at 13 until more of nitrogen's steps were added, which made it 14, but that came after these results had been seen, so the gain is no test. It grew the metal in just 2 of 12 more that had been set aside as poorer tests. It grew a conducting nitride in 2 of 10 that did, and only from 450 °C. Of 28 that gave an oxide, another nitride or nothing, it wrongly grew the conductor in 11 (4 with that crowding), and nothing in 14. With O₂ or O₃ as the only co-reactant, all 12 processes of Co, Cu, Ni and W really gave oxides, but it gave the metal in 7. It was off by a mean 122 K (23% of the absolute temperature; +89 K with its sign) in 11 lowest reported temperatures of growth, most of all on the nitrides, against 79 K for guessing their median. In 11 temperatures of decomposition, many only bounds and none on Cu or Ni, it was off by 264 K (51%; +264 K), or 135 K (26%; +84 K) with graphite, against 66 K. Those figures count as 650 °C the 2 that didn't grow below that, and the 7 that didn't decompose (1 with graphite)."], "members": [{"member": "Ir(100)", "note": "No temperature can be given in RPBE. With shared crowding, 573 K. The precursor's carbon has no sink in the model's main runs, so any that stays shuts the face, and limits the growth by assumption. A lack of deposition by the precursor alone, or a window's upper end, is therefore no sign that it's stable. In the other limit, if its carbon can also become graphite with no barrier, which may be too easy, the precursor alone first goes on depositing at 250 °C in rev-vdW-DF2. Only bare C atoms and chains become graphite, so any other fragments can jam the face, and delay that by over 100 K.", "rev-vdW-DF2": 523.0, "r²SCAN+rVV10": 573.0, "optB88-vdW": 523.0}, {"member": "Ir(111)", "note": "No temperature can be given in RPBE. The precursor's carbon has no sink in the model's main runs, so any that stays shuts the face, and limits the growth by assumption. A lack of deposition by the precursor alone, or a window's upper end, is therefore no sign that it's stable. In the other limit, if its carbon can also become graphite with no barrier, which may be too easy, the precursor alone first goes on depositing at 400 °C in rev-vdW-DF2. Only bare C atoms and chains become graphite, so any other fragments can jam the face, and delay that by over 100 K.", "rev-vdW-DF2": 673.0, "r²SCAN+rVV10": 698.0, "optB88-vdW": 673.0}, {"member": "Ir(211)", "note": "Perhaps lower in r²SCAN+rVV10. In the model all sites are alike, and each fragment and top has the best place that was found, so on this face every site can act as the step's edge, and the terraces have no paths of their own. As the precursor lands, a ligand already lets go of much of its hold on the metal, so its binding includes that, and its first barriers aren't those of the whole molecule. Whether a search finds such a form is partly chance, and can make similar precursors' binding differ by over 2 eV. The precursor's carbon has no sink in the model's main runs, so any that stays shuts the face, and limits the growth by assumption. A lack of deposition by the precursor alone, or a window's upper end, is therefore no sign that it's stable. In the other limit, if its carbon can also become graphite with no barrier, which may be too easy, the precursor alone first goes on depositing at 400 °C in rev-vdW-DF2. Only bare C atoms and chains become graphite, so any other fragments can jam the face, and delay that by over 100 K.", "rev-vdW-DF2": 673.0, "r²SCAN+rVV10": 323.0, "optB88-vdW": 673.0, "RPBE": 623.0}], "agreement": {"margin": 25.0, "all methods but RPBE": {"on_each_member's_sign": {"agree": 3, "disagree": 0}, "on_each_pair's_order": {"agree": 1, "disagree": 1, "too_close_to_tell": 1}}, "all methods": {"on_each_member's_sign": {"agree": 3, "disagree": 0}, "on_each_pair's_order": {"agree": 1, "disagree": 1, "too_close_to_tell": 1}}, "r²SCAN+rVV10 against rev-vdW-DF2": {"on_each_member's_sign": {"agree": 3, "disagree": 0}, "on_each_pair's_order": {"agree": 1, "disagree": 1, "too_close_to_tell": 1}, "mean_difference": -91.7, "mean_absolute_difference_as_percent_of_the_mean_size": 22.7, "mean_absolute_difference_in_changes_between_members_as_percent_of_their_mean_size": 266.7}, "optB88-vdW against rev-vdW-DF2": {"on_each_member's_sign": {"agree": 3, "disagree": 0}, "on_each_pair's_order": {"agree": 2, "disagree": 0, "too_close_to_tell": 1}, "mean_difference": 0.0, "mean_absolute_difference_as_percent_of_the_mean_size": 0.0, "mean_absolute_difference_in_changes_between_members_as_percent_of_their_mean_size": 0.0}}}, {"quantity": "the width of the film's window of self-limited growth up to 400 °C, in K (25 for each temperature in it)", "methods_and_checks": ["Our own mean-field simulations of thermal ALD on one face of the film, every 25 °C from 50 to 650 °C, with rate constants from plane-wave DFT: rev-vdW-DF2's structures and vibrations, and each functional's single points. Doses are 10 Pa of the precursor for 2 s and 100 Pa of each co-reactant for 10 s. optB88-vdW is close kin to rev-vdW-DF2, and RPBE has no dispersion, which can give a molecule a false barrier to landing. The model has only the film's own surface and buries free carbon only where a quantity says so, so it can miss the decomposition that ends a real window. It assumes that by-products never return, so that an uphill cycle can run, that a dose of Si or B limits itself, and that just one layer of a compound film can react in a cycle, and mixes freely. It also assumes that H and a co-reactant's own species don't crowd the precursor's, though in DFT's layers they do. Many windows rest on that, so a note gives rev-vdW-DF2's value with shared crowding where it differs. Each cycle has its own list of steps, whose choice can change a carbon-bearing precursor's growth hundreds of times, and decide whether there is any. A full layer can jam, since a step's products need their whole size in it, which can give a false lack of growth. Growth can be very sensitive to those sizes: making one residue 7% smaller cut one cycle's a hundredfold, and giving fragments that differ only in H their own sizes, in place of one, moved some onsets by over 200 K, in several functionals alike. Growth counts as the film's where it's near its composition, the precursor doesn't go on depositing with its residues, and no one foreign solid stays favoured, with over one atom a nm² of its foreign elements on the face, through all the doses (in unlimited growth, the precursor's) of the last cycle, or of most of the last ones where they swing. One usually is after some dose, so a real film may be impure. Growth doesn't count as self-limited where a longer dose of the precursor, or of a co-reactant with Al or Zn, was found to raise the deposit steeply, to several layers. All four functionals put every checked deposition from a halide, a carbonyl or RuO4 too far uphill, by about half of its enthalpy's mean size, so a lack of growth, or etching, may be false even where they agree. This model missed our pass mark against published processes (70% of each outcome right, and temperatures within 50 K, better than guessing their median and 75% in order). So did an earlier version, whose cases guided its changes. It ran at its own doses, on flat faces, and is fitted to no case, but wasn't built blind to any. Growth counted, self-limited or not, at any temperature that the paper tried, unless one foreign solid stayed favoured. The figures are rev-vdW-DF2's. Its new cases are too few for a pass. Of 6 processes that grew the metal, it grew it in 3, but all of those are just old cases with one more dose. In 6 that grew an oxide or a nitride, it grew no metal, but nothing else either. For 7 precursors, its temperatures of decomposition were a mean 219 K from the published ones (42% of the absolute temperature; +162 K with its sign), or 120 K (23%; +40 K) if their carbon can become graphite, against 85 K for guessing their median. Many of the published ones are only upper bounds, and one is disputed. On the old cases, which are no test of the changes, it grew the metal in 19 of the 24 that did (RPBE in 4, and rev-vdW-DF2 in 2 if every adsorbate crowds every other), and wrongly in 3 of the 11 that didn't. It was off by 78 K (16%; +58 K) in 18 lowest reported temperatures of growth, against 47 K for guessing, and by 267 K (50%; +255 K) in 8 of decomposition, or 126 K (24%; +37 K) with graphite, against 86 K. Temperatures outside 50 to 650 °C count as those ends, and without graphite 9 of the 15 precursors didn't decompose below 650 °C. Most of the processes that grew the metal burn the ligands of Ru, Rh or Ir, and none confirms the model's growth from a chloride, or of a silicide or an aluminide. The model also missed our pass mark on published processes for Co, Cu, Ni, Pt, W and four nitrides, with no silicide or aluminide among them. They were listed beforehand, but the model was then changed after runs on closely related cycles, and a few weren't calculated. In rev-vdW-DF2 it grew the metal in 13 of 15 that did (7 if every adsorbate crowds every other, and 4 in RPBE), though two of those were only a Cu precursor's own decomposition. The count stayed at 13 until more of nitrogen's steps were added, which made it 14, but that came after these results had been seen, so the gain is no test. It grew the metal in just 2 of 12 more that had been set aside as poorer tests. It grew a conducting nitride in 2 of 10 that did, and only from 450 °C. Of 28 that gave an oxide, another nitride or nothing, it wrongly grew the conductor in 11 (4 with that crowding), and nothing in 14. With O₂ or O₃ as the only co-reactant, all 12 processes of Co, Cu, Ni and W really gave oxides, but it gave the metal in 7. It was off by a mean 122 K (23% of the absolute temperature; +89 K with its sign) in 11 lowest reported temperatures of growth, most of all on the nitrides, against 79 K for guessing their median. In 11 temperatures of decomposition, many only bounds and none on Cu or Ni, it was off by 264 K (51%; +264 K), or 135 K (26%; +84 K) with graphite, against 66 K. Those figures count as 650 °C the 2 that didn't grow below that, and the 7 that didn't decompose (1 with graphite)."], "members": [{"member": "Ir(100)", "note": "With shared crowding, 0 K. The precursor's own deposition leaves 0 K of rev-vdW-DF2's window if its carbon can also become graphite with no barrier. At 375 °C rev-vdW-DF2 favours solid C after Ir(C2H4)2Cp, by 1.03 eV an atom. The model keeps such atoms on top, for another dose to remove, so a real film may be less pure, or that solid. The precursor's carbon has no sink in the model's main runs, so any that stays shuts the face, and limits the growth by assumption. A lack of deposition by the precursor alone, or a window's upper end, is therefore no sign that it's stable. In the other limit, if its carbon can also become graphite with no barrier, which may be too easy, the precursor alone first goes on depositing at 250 °C in rev-vdW-DF2. Only bare C atoms and chains become graphite, so any other fragments can jam the face, and delay that by over 100 K. At 300 to 325 °C in optB88-vdW the cycles don't settle, but swing, and their mean is given. Such swings need the model's uniform layer, and may not be real.", "rev-vdW-DF2": 100.0, "r²SCAN+rVV10": 75.0, "optB88-vdW": 100.0, "RPBE": 0.0}, {"member": "Ir(111)", "note": "With shared crowding, 0 K. The precursor's own deposition leaves 50 K of rev-vdW-DF2's window if its carbon can also become graphite with no barrier. At 375 °C rev-vdW-DF2 favours solid C after Ir(C2H4)2Cp, by 0.78 eV an atom. The model keeps such atoms on top, for another dose to remove, so a real film may be less pure, or that solid. The precursor's carbon has no sink in the model's main runs, so any that stays shuts the face, and limits the growth by assumption. A lack of deposition by the precursor alone, or a window's upper end, is therefore no sign that it's stable. In the other limit, if its carbon can also become graphite with no barrier, which may be too easy, the precursor alone first goes on depositing at 400 °C in rev-vdW-DF2. Only bare C atoms and chains become graphite, so any other fragments can jam the face, and delay that by over 100 K. Near or below the simulated amounts of NH*, DFT's layers rebuild the face or react, so their saturation is unsure, and a real face may go on reacting.", "rev-vdW-DF2": 75.0, "r²SCAN+rVV10": 25.0, "optB88-vdW": 50.0, "RPBE": 0.0}, {"member": "Ir(211)", "note": "With shared crowding, 0 K. The precursor's own deposition leaves 50 K of rev-vdW-DF2's window if its carbon can also become graphite with no barrier. At 375 °C rev-vdW-DF2 favours solid C after Ir(C2H4)2Cp, by 1.12 eV an atom. The model keeps such atoms on top, for another dose to remove, so a real film may be less pure, or that solid. In the model all sites are alike, and each fragment and top has the best place that was found, so on this face every site can act as the step's edge, and the terraces have no paths of their own. As the precursor lands, a ligand already lets go of much of its hold on the metal, so its binding includes that, and its first barriers aren't those of the whole molecule. Whether a search finds such a form is partly chance, and can make similar precursors' binding differ by over 2 eV. The precursor's carbon has no sink in the model's main runs, so any that stays shuts the face, and limits the growth by assumption. A lack of deposition by the precursor alone, or a window's upper end, is therefore no sign that it's stable. In the other limit, if its carbon can also become graphite with no barrier, which may be too easy, the precursor alone first goes on depositing at 400 °C in rev-vdW-DF2. Only bare C atoms and chains become graphite, so any other fragments can jam the face, and delay that by over 100 K. ", "rev-vdW-DF2": 75.0, "r²SCAN+rVV10": 25.0, "optB88-vdW": 100.0, "RPBE": 200.0}], "agreement": {"margin": 25.0, "all methods but RPBE": {"on_each_member's_sign": {"agree": 1, "disagree": 0, "too_close_to_tell": 2}, "on_each_pair's_order": {"agree": 0, "disagree": 0, "too_close_to_tell": 3}}, "all methods": {"on_each_member's_sign": {"agree": 0, "disagree": 0, "too_close_to_tell": 3}, "on_each_pair's_order": {"agree": 0, "disagree": 1, "too_close_to_tell": 2}}, "r²SCAN+rVV10 against rev-vdW-DF2": {"on_each_member's_sign": {"agree": 1, "disagree": 0, "too_close_to_tell": 2}, "on_each_pair's_order": {"agree": 0, "disagree": 0, "too_close_to_tell": 3}, "mean_difference": -41.7, "mean_absolute_difference_as_percent_of_the_mean_size": 50.0, "mean_absolute_difference_in_changes_between_members_as_percent_of_their_mean_size": null}, "optB88-vdW against rev-vdW-DF2": {"on_each_member's_sign": {"agree": 3, "disagree": 0}, "on_each_pair's_order": {"agree": 0, "disagree": 0, "too_close_to_tell": 3}, "mean_difference": 0.0, "mean_absolute_difference_as_percent_of_the_mean_size": 20.0, "mean_absolute_difference_in_changes_between_members_as_percent_of_their_mean_size": null}, "RPBE against rev-vdW-DF2": {"on_each_member's_sign": {"agree": 1, "disagree": 0, "too_close_to_tell": 2}, "on_each_pair's_order": {"agree": 0, "disagree": 0, "too_close_to_tell": 3}, "mean_difference": -16.7, "mean_absolute_difference_as_percent_of_the_mean_size": 120.0, "mean_absolute_difference_in_changes_between_members_as_percent_of_their_mean_size": null}}}]}